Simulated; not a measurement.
{"property": "local vibrational modes of a defect", "host": "bixbyite In₂O₃", "formula": "In2O3", "defect": "C on a site of O paired with F on a site of O", "symbol": "C_O–F_O", "charge": "+1", "space_group_of_the_host": "Ia-3", "series": ["Local modes of C on a site of O paired with another defect, in bixbyite In₂O₃", "Local modes of C_O–F_O in bixbyite In₂O₃, by charge", "Local modes of C_O–F_O(+1) across hosts"], "method": "Every value is calculated by DFT, and not measured, in the plane-wave PAW program VASP 6.6.1, and is in the meta-GGA r²SCAN unless it's under another method's name. The cell has 80 sites, on the lattice of r²SCAN in our DFT code, with one mean-value k-point, a cutoff of 500 eV and the PAW files C_GW_new, F_GW_new, In_d and O_GW_new. Its charge has a uniform background, and its forces no correction for that. Each run began with a rough one in PBEsol, from neutral atoms, whose mismatch in charge can set off a BRMIX warning there. The form and spin that it starts from were the lowest at this charge in HSE06, in a search of many sites, shapes and spins in our DFT code, on an earlier build, in which this charge is stable for some Fermi levels. That leaves out states whose carrier spreads into the host's bands. Such a search misses a lower form in about 4% of cases. r²SCAN relaxed that start, and moved each light atom (C#2 and F#1) by ±0.02 Å along three axes. The other force constants began as the perfect supercell's in r²SCAN, with guessed springs for new bonds. Those that a local mode needs were then calculated, by further moves along it, until at least 95% of it lay along calculated moves. That analysis is by our own code. To compare methods, the screened hybrid HSE06 and the GGAs PBEsol and RPBE were each set to relax the defect in that cell, and to move it there along the highest of those modes, up to three (only the highest of a degenerate set), allowing for a small change in their shape. All keep that one lattice. Each method's own would change its values. There is no dispersion term, spin–orbit coupling, temperature or zero-point expansion of the lattice.", "lab_check": "For modes of heavier atoms, r²SCAN passed a check against 45 measured lines in semiconductors, with none in an oxide. It found no mode for one. Its harmonic values of the rest were 2.0% off on average and 9% at worst, and its changes between defects in one host were 8% off, with the right sign in 269 of the 270 that were over 3%. HSE06 was about 2% off, and PBEsol and RPBE 3 to 4% too low. Over both H and heavier atoms, 45 isotope shifts were 4.6% off. Most of the measured lines were read in abstracts, reviews and tables, and no mode in a gap of the host's bands was among them.", "known_error": "In 95 defects in oxides, nitrides and other crystals with wide gaps, a cell of about twice this size changed local modes by 0.5% on average and 2.6% at most, but for one that relaxed otherwise. A 2×2×2 k-mesh changed those of about 120 defects by 0.2% on average and 3% at most. Harder PAW files at 950 eV changed 115 defects' modes by 0.5% on average and 7% at most. Moving every atom changed three defects' by at most 0.2%. A mode near a band's edge can count as local in one cell and not in another, and one can be missed if it's weakly localised, above all in a gap, or if it lies mostly on a displaced neighbour. Under 1,000 cm⁻¹ HSE06's values, which come from its forces, are now and then rough. ", "definitions": "A local mode here lies outside the perfect crystal's phonon bands (over 1% above their top, or in a gap and 2.5% clear of them), and has at least 30% of its kinetic energy on the light atoms and their neighbours. The defect's other atoms may have modes of their own, which are given apart, and only where they were calculated and lie over 2% above the bands. The point group is that of the atoms within about 3 Å of the defect, to 0.05 Å. Modes that it makes degenerate are given as one, at their mean, since the cell's shape and its k-points can split them, and can lower the point group too. Wavenumbers are harmonic unless they're called anharmonic, and are for each element's commonest isotope. Whether a mode shows in infrared absorption or Raman scattering isn't calculated. A light atom's force constants and own wavenumbers are with every other atom held, along its three principal axes, and aren't lines of a spectrum. Its quartiles are those of the wavenumbers among which its kinetic energy along that axis is shared once all atoms move. Inside the host's bands these are rough, since they rest mostly on the perfect crystal's force constants, and are no sharp lines. A small v is a vacancy.", "notes": ["The perfect host's force constants were calculated with the PAW file In_d_GW in place of In_d.", "In the search this charge was stable over less than 0.15 eV of Fermi levels in HSE06, so it may not occur in equilibrium.", "HSE06 has no value for a mode that may mix strongly with others in that method, or that it found unstable.", "PBEsol has no value for a mode that may mix strongly with others in that method, or that it found unstable."], "structure_in_r²SCAN": {"shape": "One F lies 0.33 Å from a 4-fold site of O, with 4 In at 2.17 to 2.59 Å and 1 O at 2.71 Å. One C lies 0.79 Å from a 4-fold site of O, with 1 O at 1.58 Å and 3 In at 2.12 to 2.21 Å. Those two atoms are 3.02 Å apart. Of the host's other atoms, these have drawn apart: In–O from 2.23 to 3.12 Å.", "point_group": "C1", "atoms_Å": {"F#1": "0.000 0.000 0.000", "C#2": "-1.028 2.755 0.707", "O#3": "-2.202 2.606 1.750", "In#4": "-1.508 4.775 1.139", "In#5": "0.969 -0.868 -1.732", "In#6": "0.847 1.839 1.394", "In#7": "-1.375 1.798 -1.259", "In#8": "-1.709 -0.576 1.324", "O#9": "-2.811 0.562 -0.228", "O#10": "-0.432 0.569 2.728", "O#11": "-3.232 0.283 2.594"}, "largest_force_left_eV/Å": 0.007}, "electrons_in_r²SCAN": {"net_spin_μB": 0, "least_gap_within_one_spin_at_the_k_point_eV": 1.02, "energies_of_other_net_spins_above_it_unrelaxed_eV": {"2 μB": 1.19}}, "top_of_the_host's_phonon_bands_in_r²SCAN": "628 cm⁻¹, from the force constants of a perfect cell of 160 sites. Those lack the long-range field of the longest longitudinal optical waves, which may lie higher, or in a gap. Without that field a gap among the optical bands can also close, and a mode in it then isn't listed.", "local_modes": [{"r²SCAN_wavenumber_cm⁻¹": 715, "degeneracy": 1, "lies": "14% above the host's phonon bands", "motion": "It mainly stretches In#4–C#2.", "shares_of_its_kinetic_energy": {"C#2": 0.73, "O#3": 0.17, "In#4": 0.03, "O#11": 0.02}, "moves_for_a_longest_of_1": {"C#2": "0.45 -0.78 -0.43", "O#3": "-0.27 -0.20 0.24", "In#4": "-0.01 0.06 0.01", "O#9": "0.03 0.04 0.05", "O#10": "-0.09 0.06 -0.02", "O#11": "0.06 0.11 -0.08"}, "changes_of_bonds_with_those_moves": {"C#2–O#3": 0.92, "C#2–In#4": 1.0, "C#2–In#6": -0.61, "C#2–In#7": -0.67}, "direction_of_C#2's_move": "16° from a ⟨111⟩ direction", "isotopes_in_r²SCAN": [{"change": "¹³C in place of ¹²C at C#2", "wavenumber_cm⁻¹": 695, "shift_cm⁻¹": -19.4}, {"change": "¹⁸O in place of ¹⁶O at O#3", "wavenumber_cm⁻¹": 709, "shift_cm⁻¹": -5.6}], "by_method_cm⁻¹": {"r²SCAN": 715, "HSE06": 760, "PBEsol": 743, "RPBE": 718}, "methods'_range_as_%_of_their_mean": 6.2}, {"r²SCAN_wavenumber_cm⁻¹": 655, "degeneracy": 1, "lies": "4% above the host's phonon bands, but so near them that the longest longitudinal optical waves, which the cell lacks, may reach it", "shares_of_its_kinetic_energy": {"C#2": 0.32, "O#3": 0.18, "O#11": 0.12, "O#10": 0.11, "O#9": 0.06}, "moves_for_a_longest_of_1": {"F#1": "0.02 -0.06 -0.04", "C#2": "0.29 0.95 -0.15", "O#3": "-0.42 -0.33 0.37", "In#4": "0.03 -0.04 -0.03", "O#9": "-0.29 -0.19 0.15", "O#10": "-0.43 0.22 0.13", "O#11": "0.23 0.33 -0.36"}, "changes_of_bonds_with_those_moves": {"C#2–O#3": 0.99, "C#2–In#4": -0.86, "C#2–In#6": 0.2, "C#2–In#7": 0.33}, "direction_of_C#2's_move": "19° from a ⟨100⟩ direction", "isotopes_in_r²SCAN": [{"change": "¹³C in place of ¹²C at C#2", "wavenumber_cm⁻¹": 647, "shift_cm⁻¹": -8.0}], "by_method_cm⁻¹": {"r²SCAN": 655, "HSE06": 690, "PBEsol": 656, "RPBE": 650}, "methods'_range_as_%_of_their_mean": 6.1}, {"r²SCAN_wavenumber_cm⁻¹": 275, "degeneracy": 1, "lies": "in the gap between the host's phonon bands, from 259 to 290 cm⁻¹, but so near them that the longest longitudinal optical waves, which the cell lacks, may reach it", "motion": "It's mostly a motion of other atoms, with under a tenth of its kinetic energy on C#2 and F#1.", "shares_of_its_kinetic_energy": {"O#3": 0.63, "In#4": 0.03}, "moves_for_a_longest_of_1": {"F#1": "-0.01 -0.05 0.03", "C#2": "-0.04 -0.05 0.00", "O#3": "-0.41 0.87 0.27", "In#4": "0.04 -0.06 -0.03", "O#9": "-0.04 0.10 0.04", "O#10": "0.03 0.11 -0.05", "O#11": "0.09 0.08 0.01"}, "changes_of_bonds_with_those_moves": {"C#2–O#3": 0.36}, "isotopes_in_r²SCAN": [{"change": "¹⁸O in place of ¹⁶O at O#3", "no_value": "It then mixes with other modes, or no longer counts as local."}], "by_method_cm⁻¹": {"r²SCAN": 275, "RPBE": 265}, "methods'_range_as_%_of_their_mean": 3.4}], "light_atoms_in_r²SCAN": [{"atom": "C#2", "neighbours_Å": {"O#3": 1.577, "In#4": 2.121, "In#6": 2.196, "In#7": 2.213}, "principal_axes": [{"axis": "-0.28 0.92 0.28", "force_constant_eV/Å²": 19.9, "own_wavenumber_cm⁻¹": 672, "quartiles_cm⁻¹": [650, 710, 710]}, {"axis": "-0.67 0.02 -0.74", "force_constant_eV/Å²": 14.0, "own_wavenumber_cm⁻¹": 563, "quartiles_cm⁻¹": [580, 590, 600]}, {"axis": "0.69 0.39 -0.61", "force_constant_eV/Å²": 10.3, "own_wavenumber_cm⁻¹": 483, "quartiles_cm⁻¹": [280, 440, 620]}]}, {"atom": "F#1", "neighbours_Å": {"In#5": 2.166, "In#8": 2.237, "In#6": 2.458, "In#7": 2.59}, "principal_axes": [{"axis": "-0.57 0.34 0.75", "force_constant_eV/Å²": 11.1, "own_wavenumber_cm⁻¹": 399, "quartiles_cm⁻¹": [350, 400, 440]}, {"axis": "0.16 -0.85 0.50", "force_constant_eV/Å²": 3.58, "own_wavenumber_cm⁻¹": 226, "quartiles_cm⁻¹": [190, 210, 220]}, {"axis": "0.81 0.40 0.43", "force_constant_eV/Å²": 2.99, "own_wavenumber_cm⁻¹": 207, "quartiles_cm⁻¹": [170, 190, 220]}]}], "bonds_by_method_Å": {"C#2–O#3": {"r²SCAN": 1.577, "HSE06": 1.532, "PBEsol": 1.498, "RPBE": 1.558}, "mean from F#1 to In#5 and In#8": {"r²SCAN": 2.202, "HSE06": 2.195, "PBEsol": 2.208, "RPBE": 2.212}}, "host_crystal": {"primitive_cell_Å": ["5.0785 5.0785 5.0785", "5.0785 -5.0785 -5.0785", "-5.0785 5.0785 -5.0785"], "supercell_matrices": {"80 sites": [[1, 0, 1], [0, 1, 1], [-1, -1, 0]]}}, "run_times": ["r²SCAN relaxation, force constants and local modes, in VASP, in the small cell (80 atoms): 3,457 s on 16 vCPUs (AMD EPYC).", "HSE06 relaxation and displacements, in VASP, in the small cell (80 atoms): 3,430 s on 32 vCPUs (AMD EPYC).", "PBEsol relaxation and displacements, in VASP, in the small cell (80 atoms): 577 s on 16 vCPUs (Intel Xeon).", "RPBE relaxation and displacements, in VASP, in the small cell (80 atoms): 881 s on 16 vCPUs (AMD EPYC).", "r²SCAN single point at another spin, in VASP, in the small cell (80 atoms): 155 s on 16 vCPUs (AMD EPYC)."]}